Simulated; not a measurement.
{"property": "ideal tensile strength", "host": "Si", "host_structure": "hexagonal-diamond", "load": "tension along [1 0 -1 0]", "series": ["Ideal strengths of hexagonal-diamond Si", "The ideal strength of hexagonal-diamond crystals in tension along [1 0 -1 0]"], "definition": "The crystal is stretched along [1 0 -1 0], which is z, with its atoms and the other five stresses relaxed. The x axis is along [-1 2 -1 0]. The ideal strength is the first peak of the true stress against the engineering strain, along a path that keeps the cell's periodicity and the symmetry that the load leaves. It is an upper bound for a crystal with no defects, and real ones usually fail far below it.", "method": "r²SCAN, PBEsol and RPBE each relaxed the crystal and followed its own path, in VASP 6.6.1 (a patched build), in a cell of 4 atoms with 1,536 k-points and Gaussian smearing of 0.1 eV. All values are from plane waves to 600 eV and the PAW dataset Si. Stresses were corrected for the basis's Pulay stress. An optimiser of ours relaxed whatever the load's symmetry leaves free, until what was left should change the stress by about 1% or 0.02 GPa, though a point, even the peak, can be some 6% high where the crystal is about to give way. The highest point was then nudged, within that symmetry, and relaxed again more tightly. A fall of under 2% or 0.03 GPa isn't counted as a peak. The peak is the highest calculated point, so its strain can be off by half a step, and its stress can be about 2% low. HSE06 is a single point at r²SCAN's peak, on 81 k-points. Its stress is the slope of its energy along that path, with r²SCAN's change to the finer mesh added, so it only estimates its own peak. The runs had no spin, and at the highest stress a start from parallel moments found no lower state. r²SCAN's path was tested near its highest stress, and further back if it was unstable there. The test took the phonons by finite displacements (Phonopy), at the 8 wavevectors of a supercell of 32 atoms with 32 k-points, and long waves in every direction from the elastic constants under that stress. It misses instabilities at other wavevectors, and any that has healed by that strain. Wavevectors are in the conventional cell's reciprocal vectors. Gaps are those on the k-mesh. There is no spin–orbit coupling, zero-point motion or temperature.", "known_errors": "On the cases calculated so far, the main method missed its check against published measurements, most of them taken from abstracts or at second hand: the limit in tension should be at least the strength of the best whiskers, nanowires and sheets, and was 2.4 times that at the median of 31 axes. But it was over 10% below in 5, mostly fcc metals along [1 1 0], whose measurements are themselves doubtful. Over all, the order was right in 84% of the pairs whose measurements differ by over 30%. In a sample of cases, a finer k-mesh with less smearing moved most peaks by under 1%, but several metals' by up to 7%. Where a curve pauses, the mesh can also decide whether that pause counts as the first peak, and so change the value severalfold. Single points in a second code, our DFT code, on the same structures gave most peak stresses within 2%, and all over 1 GPa within 6%. Where PBEsol's peak was estimated in the same way as HSE06's, as a test, it missed that functional's own by 1% at the median, but by over 10% in a few cases.", "peak_stress_GPa": {"r2SCAN": 21.7, "PBEsol": 18.5, "RPBE": 18.8, "HSE06": 24.1}, "agreement": "The methods span 5.6 GPa, or 27% of their mean size.", "strain_at_the_peak_percent": {"r2SCAN": 22.5, "PBEsol": 20.0, "RPBE": 22.5}, "how_the_path_ends": {"r2SCAN, PBEsol and RPBE": "The stress passes through a smooth peak."}, "earlier_instability": "In r²SCAN no tested phonon or long wave is clearly unstable at a strain of 17.5%, where the stress is 97% of its highest.", "peak_stress_over_modulus_under_this_load_r2SCAN": 0.119, "unstrained_crystal": {"space_group": "P6_3/mmc (194)", "conventional_cell_to_which_the_indices_refer": {"r2SCAN": {"a_ang": 3.829, "c_ang": 6.337, "gamma": 120.0}, "PBEsol": {"a_ang": 3.826, "c_ang": 6.327, "gamma": 120.0}, "RPBE": {"a_ang": 3.872, "c_ang": 6.395, "gamma": 120.0}}, "modulus_under_this_load_from_the_elastic_constants_r2SCAN_GPa": 183, "the_same_from_a_parabola_through_the_path's_first_three_points_r2SCAN_GPa": 182, "structure_r2SCAN": {"cell_ang": [[-1.915, 0.0, 3.316], [3.829, 0.0, 0.0], [0.0, 6.337, 0.0]], "atoms_ang": ["Si 1.915 0.010 1.105", "Si 0.000 3.178 2.211", "Si 1.915 2.379 1.105", "Si 0.000 5.547 2.211"]}}, "path_r2SCAN": {"columns": ["strain_percent", "stress_GPa", "energy_meV_per_atom", "volume_change_percent", "strain_along_x_percent", "strain_along_y_percent", "the_Si–Si_bond_that_stretches_most_ang", "gap_eV"], "rows": ["0.0 | 0.0 | 0.0 | 0.0 | 0.0 | 0.0 | 2.351 | 0.62", "1.0 | 1.81 | 1.1 | 0.6 | -0.2 | -0.1 | 2.363 | 0.51", "2.5 | 4.46 | 7.0 | 1.6 | -0.6 | -0.3 | 2.382 | 0.35", "5.0 | 8.62 | 27.4 | 3.3 | -1.0 | -0.6 | 2.417 | 0.11", "7.5 | 12.4 | 59.8 | 5.0 | -1.5 | -0.9 | 2.456 | 0.0", "10.0 | 15.6 | 102.8 | 6.7 | -1.8 | -1.1 | 2.498 | 0.0", "12.5 | 18.2 | 154.1 | 8.4 | -2.2 | -1.5 | 2.542 | 0.0", "15.0 | 20.1 | 211.9 | 9.9 | -2.7 | -1.8 | 2.589 | 0.0", "17.5 | 21.1 | 273.5 | 11.3 | -3.1 | -2.2 | 2.641 | 0.0", "20.0 | 21.6 | 336.7 | 12.3 | -3.9 | -2.7 | 2.689 | 0.0", "22.5 | 21.7 | 399.7 | 12.6 | -4.9 | -3.3 | 2.729 | 0.0", "25.0 | 21.6 | 461.8 | 13.1 | -5.9 | -3.8 | 2.777 | 0.0", "27.5 | 21.2 | 522.2 | 13.1 | -6.9 | -4.7 | 2.818 | 0.0"]}, "tests_of_stability_r2SCAN": {"columns": ["strain_percent", "lowest_phonon", "stiffness_of_the_softest_long_wave_GPa"], "rows": ["17.5 | 2.71 THz at q = (0, 0, 0.5) | 19.8"]}, "path_PBEsol_strain_percent_and_stress_GPa": "0.0 0.0; 1.0 1.64; 2.5 4.05; 5.0 7.83; 7.5 11.2; 10.0 14.1; 12.5 16.3; 15.0 17.8; 17.5 18.4; 20.0 18.5; 22.5 18.3", "path_RPBE_strain_percent_and_stress_GPa": "0.0 0.0; 1.0 1.62; 2.5 3.97; 5.0 7.67; 7.5 11.0; 10.0 13.7; 12.5 15.9; 15.0 17.4; 17.5 18.4; 20.0 18.7; 22.5 18.8; 25.0 18.6; 27.5 18.1", "at_the_highest_stress_r2SCAN": {"space_group": "Cmcm (63)", "stresses_xx_yy_zz_yz_xz_xy_GPa_tension_positive": [-0.04, -0.03, 21.7, 0.0, 0.0, 0.0], "bonds_in_the_cell_with_their_lengths_unstrained_and_here_ang": ["2 Si–Si: 2.35 to 2.73", "4 Si–Si: 2.35 to 2.42", "2 Si–Si: 2.37 to 2.36"], "structure": {"cell_ang": [[-1.82, 0.0, 4.062], [3.641, 0.0, 0.0], [0.0, 6.125, 0.0]], "atoms_ang": ["Si 1.820 -0.026 1.318", "Si 0.000 3.036 2.744", "Si 1.820 2.335 1.318", "Si 0.000 5.397 2.744"]}}, "gaps_there_on_HSE06's_mesh_eV": {"HSE06": 0.0, "r2SCAN": 0.0}, "run_times": ["r²SCAN relaxation of the crystal, in VASP (4 atoms): 160 s on 16 vCPUs (Intel Xeon).", "r²SCAN relaxations along the path, in VASP (4 atoms): 611 s on 16 vCPUs (AMD EPYC).", "r²SCAN single point at the peak, and a trial of moments, in VASP (4 atoms): 228 s on 16 vCPUs (Intel Xeon).", "HSE06 single point at the peak, in VASP (4 atoms): 86 s on 32 vCPUs (AMD EPYC).", "r²SCAN single point at the peak, in VASP (4 atoms): 13 s on 16 vCPUs (Intel Xeon).", "r²SCAN phonons and stiffness of the unstrained crystal, in VASP (32 atoms): 492 s on 32 vCPUs (Intel Xeon).", "r²SCAN phonons and stiffness of the strained crystal, in VASP (32 atoms): 611 s on 32 vCPUs (AMD EPYC).", "PBEsol relaxation of the crystal, in VASP (4 atoms): 26 s on 16 vCPUs (Intel Xeon).", "PBEsol relaxations along the path, in VASP (4 atoms): 359 s on 16 vCPUs (AMD EPYC).", "RPBE relaxation of the crystal, in VASP (4 atoms): 31 s on 16 vCPUs (AMD EPYC).", "RPBE relaxations along the path, in VASP (4 atoms): 255 s on 16 vCPUs (AMD EPYC)."]}